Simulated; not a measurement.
{"step": "AlH2(Me-amd)* → AlH(Me-amd)* + H*", "abbreviations": {"Me-amd": "N,N'-dimethylacetamidinate, C4H9N2"}, "face": "Ir(111)", "method": "r²SCAN+rVV10 single points in two plane-wave PAW programs, our DFT code and VASP 6.6.1 (at 600 eV, mostly on its GW or hard potentials, with real-space projectors and from a rough start in RPBE), on a saddle and the minima on its two sides, as rev-vdW-DF2 made them from a learned potential's path. They share the slab of 96 atoms, the k-mesh and the smearing. Both values are without spin, so that they can be compared. rev-vdW-DF2 found no moment at the saddle, though r²SCAN may have a lower, magnetic state. The minima needn't be the lowest states of the reactants and products, and a star marks what is adsorbed. This tests the programs, and says nothing of the functional's own error.", "bonded": {"before": "Al to 3 Ir; H to 1 Ir (×2)", "top": "Al to 3 Ir; H to 1 Ir (×2)", "after": "Al to 3 Ir; H to 1 Ir; H to 2 Ir"}, "top_above_the_minimum_before_it_eV": {"our DFT code": 0.134, "VASP": 0.133, "difference": "0.001 eV, 0.7% of their mean size"}, "top_above_the_minimum_after_it_eV": {"our DFT code": 0.0, "VASP": 0.001, "difference": "0.001 eV, of values near zero"}, "run_times": ["r²SCAN+rVV10 single point on a slab in our DFT code, with a search for lower electronic states, 3 runs (114 atoms): 262 to 483 s each on 16 vCPUs (AMD EPYC, Intel Xeon)."]}